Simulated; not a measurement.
{"material": "R-3c LaCuO₃(10-14) on F-43m YNiSb(110)", "family": "metals on semiconductors and insulators", "design": {"substrate": "YNiSb", "film": "LaCuO3", "fit": 1}, "method": "One abrupt interface between two stoichiometric slabs in vacuum, at 0 K, with the film strained to the substrate. Indices are on the axes of each space group's standard setting. Each crystal was relaxed beforehand in r²SCAN+rVV10 in VASP. The learned potential PET-MAD ranked its faces and endings, and with D3 chose the arrangement, and but for magnetic metals and some other magnets set the film's thinning and inner displacements and each slab's far face, which DFT holds as they are. r²SCAN+rVV10 in our DFT code (PAW, 480 eV, dipole correction) relaxed up to 6 Å on each side of the interface, and the same atoms of each slab alone, for up to three pairs of endings. The values are those of the pair with the highest work of separation less the cost of its two cuts, which is the potential's less what the bare slabs gain in DFT. Band edges are those of the unstrained bulk crystals in HSE06, plus any spin–orbit shift from r²SCAN in VASP, lined up by the atoms' potentials in each slab's middle, and followed to the interface along any field there.", "check_against_measurements": {"summary": "The barriers were compared with published measurements on 249 pairs, whatever face was measured and with a pair's two barriers related by its measured gap, and were 0.45 eV off for electrons and 0.53 for holes (root mean square), with the largest misses on wide gaps. Their differences between two substrates under one metal beat predicting none, though for electrons only narrowly without the gaps of over 5 eV, but those between two metals on one substrate didn't: they were 0.44 eV off against 0.38, though 70% of those measured at 0.2 eV or more had the right sign. The works were compared with those of 62 pairs, mostly from liquid drops on ceramics or glass and then raised by 28% (the median by which the solid metals' calculated surface energies exceed their liquids' measured surface tensions), and were 0.76 J/m² too high on average, most of all on nitrides, SiC and diamond, and their differences were worse than predicting none (1.04 against 0.54 J/m²). The dipole is unchecked. Where two metals' barriers were calculated to differ by 0.65 eV or more, the measured difference was typically a third of that, so a ranking of metals is the calculation's, and may not hold in real contacts. The 25 electron barriers that were calculated at 0.6 eV or less, with 1.5 eV or more for holes, were 0.5 eV too low on average. About a fifth of the library was added after this comparison: most of its magnets, ordered alloys and semimetals, every crystal of over 24 atoms, and those with Pr, Nd or a noble gas. Eleven electron barriers with those metals, seven of them Cr's, were then 0.77 eV off, or 0.43 without Cr on BN, which was 2.2 eV too low. Three more were stopped unfinished.", "properties": {"electron barrier": {"bar": "missed, with an error in a change of substrate of 0.63 eV, against a bar of 0.40 and 1.31 for predicting no change", "least_change_taken_as_resolved": "0.65 eV"}, "hole barrier": {"bar": "missed, with an error in a change of substrate of 0.80 eV, against a bar of 0.40 and 1.71 for predicting no change", "least_change_taken_as_resolved": "0.8 eV"}}, "failed": {"a barrier's change between two metals on one substrate": "an error of 0.44 eV, against a bar of 0.40 and 0.38 for predicting no change", "work of separation": "an error in a change of 1.04 J/m², against a bar of 0.45 and 0.54 for predicting no change"}}, "known_limit": "Against measurements of liquid metals on crystals with a gap, this method's works of separation did worse than predicting no change. They are those of ideal, clean faces, and can be many times the measured ones, above all on diamond, SiC and nitrides. Our DFT code often warns that a k-mesh, which is shifted off Γ, lacks the crystal's symmetry. For 107 bulk crystals with that warning, the HSE06 gaps were within 0.1 eV of VASP's. Its effect on the slabs is untested.", "warnings": ["Nothing tests how far the two crystals would react in time, or whether this interface could be grown. Other faces, endings or oxygen contents can give very different values."], "caution": "Some of these results are doubtful; see the notes after them.", "substrate": {"formula": "YNiSb", "space_group": "F-43m", "lattice_lengths_A": [6.312, 6.312, 6.312], "face": "(110)", "cells_in_the_ending": 1, "outer_planes_before_relaxing": "YNiSb, YNiSb at 2.2 Å", "on_the_relaxed_bare_face": "each element's outermost atom lies at a depth of 0.0 Å for Sb, 0.1 Å for Y and 0.3 Å for Ni", "hse06_gap_eV": 0.4, "r2scan_rvv10_gap_without_spin_orbit_coupling_eV": 0.4, "spin_orbit_coupling_included": true, "bare_ionisation_energy_eV": 3.8, "bare_electron_affinity_eV": 3.4}, "film": {"formula": "LaCuO3", "space_group": "R-3c", "lattice_lengths_A": [5.47, 5.47, 13.144], "face": "(10-14)", "cells_in_the_ending": 1, "outer_planes_before_relaxing": "O₂, La₂Cu₂O₂ at 1.5 Å, O₄ at 2.8 Å (the cut goes through a plane of O₄, and leaves it partly filled, with O₂)", "on_the_relaxed_bare_face": "each element's outermost atom lies at a depth of 0.0 Å for O, 1.0 Å for Cu and 1.0 Å for La", "note": "The lattice lengths are the unstrained crystal's, and the bare levels the strained film's.", "bare_work_function_eV": 5.95}, "fit": "2 cells of LaCuO₃(10-14) on 3 of YNiSb(110), with [20-2-1] along [1-1-2], in 84.5 Å² and 190 atoms; the film is strained by +0.6% and −0.1% in the plane and +0.0% along its normal", "values": {"electron_barrier_eV": 0.39, "hole_barrier_eV": 0.01, "work_of_separation_J_per_m2": 3.55, "shortest_distance_across_A": 1.98, "interface_dipole_eV": 2.15}, "standard_errors": {"electron_barrier_eV": 0.2, "hole_barrier_eV": 0.2, "interface_dipole_eV": 0.2}, "definitions": {"electron_barrier_eV": "The substrate's conduction edge less the Fermi level.", "hole_barrier_eV": "The Fermi level less the substrate's valence edge.", "work_of_separation_J_per_m2": "The energy to part the interface into two relaxed slabs, with the film still strained.", "shortest_distance_across_A": "The shortest distance between an atom of the substrate and one of the film.", "interface_dipole_eV": "How far joining raises the film's levels against the substrate's, from where a common vacuum level puts them.", "standard_errors": "Rough allowances for tied endings, a field in a slab, charge in r²SCAN's bands or a semimetal's gap on the k-mesh. They aren't statistical, and leave out the method's own error."}, "search": ["the learned potential PET-MAD, with D3's dispersion, relaxed 48 placings of 2 pairs of endings, and has a work of separation of 3.74 J/m² for this one", "YNiSb ends, before relaxing and in one cell of its face, in YNiSb, YNiSb at 2.2 Å", "LaCuO₃ ends, before relaxing and in one cell of its face, in O₂, La₂Cu₂O₂ at 1.5 Å, O₄ at 2.8 Å (the cut goes through a plane of O₄, and leaves it partly filled, with O₂)"], "other_endings": ["in the same DFT with LaCuO₃ ending in O₂, La₂Cu₂O₂ at 1.2 Å, O₄ at 2.6 Å (the cut goes through a plane of O₄, and leaves it partly filled, with O₂), which ranks 0.23 J/m² behind: electron barrier 0.31 eV, hole barrier 0.09 eV, dipole +2.20 eV and work of separation 3.19 J/m², with a bare work function of 5.91 eV for LaCuO₃ and O–Ni nearest across (its joined cell's furthest atom, of O, moved 2.07 Å; less sure, for charge in r²SCAN's own bands, a rearranged joined cell and the start of a reaction or of mixing)"], "bonding": "shortest distance across 1.98 Å (O–Ni, the film's atom first); contacts within 1.17 times their covalent radii and 0.7 Å of both atoms' shortest: O–Ni 3.5 per nm² at 1.98–2.02 Å, O–Sb 3.5 per nm² at 1.99–2.15 Å, O–Y 11.8 per nm² at 2.16–2.43 Å, Cu–Ni 1.2 per nm² at 2.67 Å", "structure": {"cell_A": [[4.463, 6.312, 0.0], [-8.927, 6.312, 0.0], [0.0, 0.0, 50.4]], "symbols": "Y Ni Sb Y Ni Sb Y Ni Sb Y Ni Sb Y Ni Sb Y Ni Sb Y Ni Sb Y Ni Sb Y Ni Sb Y Ni Sb Y Ni Sb Y Ni Sb Y Ni Sb Y Ni Sb Y Ni Sb Y Ni Sb Y Ni Sb Y Ni Sb Y Ni Sb Y Ni Sb Y Ni Sb Y Ni Sb Y Ni Sb Y Ni Sb Y Ni Sb Y Ni Sb Y Ni Sb Y Ni Sb Y Ni Sb Y Ni Sb O O La La Cu Cu O O O O O O La La Cu Cu O O O O O O La La Cu Cu O O O O O O La La Cu Cu O O O O O O La La Cu Cu O O O O O O La La Cu Cu O O O O O O La La Cu Cu O O O O O O La La Cu Cu O O O O O O La La Cu Cu O O O O O O La La Cu Cu O O O O", "substrate_atoms": 90, "positions_from_the_learned_potential_A": [[-2.23, 9.51, 7.68], [-4.47, 7.82, 7.87], [-2.23, 6.38, 7.62], [-4.46, 6.31, 9.93], [-2.23, 11.02, 9.92], [-4.47, 9.48, 9.91], [-2.23, 9.47, 12.16], [-4.46, 7.89, 12.16], [-2.23, 6.31, 12.16], [-4.46, 6.31, 14.39], [-6.69, 4.73, 14.39], [-4.46, 9.47, 14.39], [-2.23, 9.47, 16.62], [-4.46, 7.89, 16.62], [-2.23, 6.31, 16.62], [-4.46, 6.31, 18.85], [-6.69, 4.73, 18.85], [-4.46, 9.47, 18.85], [-2.23, 9.47, 21.08], [-4.46, 7.89, 21.08], [-2.23, 6.31, 21.08], [-4.47, 6.32, 23.34], [-6.7, 4.76, 23.28], [-4.47, 9.47, 23.29], [-2.22, 9.43, 25.45], [-4.46, 7.92, 25.6], [-2.21, 6.28, 25.57], [-4.36, 6.51, 28.09], [-6.68, 4.72, 27.7], [-4.44, 9.75, 27.58], [2.23, 3.2, 7.68], [-0.0, 1.51, 7.87], [-6.69, 6.38, 7.62], [-4.46, 12.62, 9.93], [2.23, 4.71, 9.92], [-0.0, 3.17, 9.91], [2.23, 3.16, 12.16], [0.0, 1.58, 12.16], [-6.69, 6.31, 12.16], [0.0, 0.0, 14.39], [2.23, 4.73, 14.39], [0.0, 3.16, 14.39], [-6.69, 9.47, 16.62], [0.0, 1.58, 16.62], [-6.69, 6.31, 16.62], [0.0, 0.0, 18.85], [2.23, 4.73, 18.85], [0.0, 3.16, 18.85], [2.23, 3.16, 21.08], [0.0, 1.58, 21.08], [-6.69, 6.31, 21.08], [0.0, 0.02, 23.36], [2.24, 4.76, 23.29], [0.01, 3.16, 23.28], [-6.71, 9.41, 25.49], [-0.0, 1.52, 25.73], [-6.71, 6.3, 25.62], [-0.19, 0.16, 28.39], [2.16, 4.68, 27.74], [-0.02, 3.37, 27.62], [-2.23, 3.2, 7.68], [-0.0, 7.82, 7.87], [2.23, 6.38, 7.62], [0.0, 6.31, 9.93], [-2.23, 4.71, 9.92], [-4.47, 3.17, 9.91], [-2.23, 3.16, 12.16], [0.0, 7.89, 12.16], [2.23, 6.31, 12.16], [0.0, 6.31, 14.39], [-2.23, 4.73, 14.39], [-4.46, 3.16, 14.39], [-2.23, 3.16, 16.62], [-0.0, 7.89, 16.62], [2.23, 6.31, 16.62], [0.0, 6.31, 18.85], [-2.23, 4.73, 18.85], [-4.46, 3.16, 18.85], [-2.23, 3.16, 21.08], [-0.0, 7.89, 21.08], [2.23, 6.31, 21.08], [0.01, 6.32, 23.33], [-2.23, 4.75, 23.28], [-4.46, 3.16, 23.28], [-2.22, 3.07, 25.44], [-0.0, 7.85, 25.67], [2.21, 6.26, 25.59], [-0.15, 6.59, 28.42], [-2.23, 4.61, 27.65], [-4.45, 3.35, 27.55], [-0.54, 2.13, 42.78], [1.76, 5.37, 42.73], [-4.57, 7.41, 41.75], [-2.4, 10.61, 41.68], [0.8, 1.24, 41.8], [3.06, 4.41, 41.8], [1.89, 2.86, 41.68], [-4.46, 12.08, 41.74], [-4.71, 9.7, 40.71], [-0.33, 1.85, 40.25], [-6.84, 6.87, 40.58], [2.18, 5.23, 40.14], [-4.69, 12.24, 39.05], [-6.91, 9.05, 39.12], [-3.59, 9.12, 39.05], [-5.81, 5.95, 39.03], [-2.68, 10.85, 39.03], [-0.04, 4.23, 39.09], [-0.23, 1.8, 37.76], [-4.92, 9.81, 37.89], [2.01, 5.41, 37.58], [-6.68, 6.83, 37.58], [-4.67, 7.56, 36.37], [-2.43, 10.71, 36.37], [-8.02, 7.56, 36.37], [-5.78, 10.72, 36.37], [1.81, 2.98, 36.36], [-4.44, 12.14, 36.37], [-4.66, 9.76, 35.12], [-0.42, 1.93, 35.07], [-6.9, 7.01, 34.9], [2.29, 5.27, 34.91], [-4.59, 12.29, 33.73], [-6.81, 9.21, 33.84], [-3.47, 9.16, 33.66], [-5.76, 5.99, 33.63], [-2.46, 10.8, 33.66], [0.06, 4.29, 33.55], [-0.33, 1.74, 32.36], [-4.59, 9.95, 32.33], [2.12, 5.47, 32.19], [-6.83, 6.67, 32.14], [0.06, 4.06, 31.16], [2.08, 7.58, 31.0], [-7.94, 7.54, 30.86], [-5.71, 10.71, 30.87], [-6.79, 9.14, 31.15], [-4.42, 12.08, 30.43], [-0.2, 2.11, 29.44], [2.11, 6.34, 28.75], [-5.0, 5.28, 42.78], [-2.7, 8.53, 42.73], [-0.11, 4.25, 41.75], [2.06, 7.45, 41.68], [-3.67, 4.4, 41.8], [-1.4, 7.56, 41.8], [-2.58, 6.02, 41.68], [0.0, 8.93, 41.74], [-0.24, 6.54, 40.71], [-4.79, 5.0, 40.25], [-2.38, 3.71, 40.58], [-2.29, 8.38, 40.14], [-0.23, 9.09, 39.05], [-2.45, 5.9, 39.12], [0.87, 5.96, 39.05], [-1.34, 2.79, 39.03], [1.79, 7.69, 39.03], [-4.5, 7.39, 39.09], [-4.69, 4.96, 37.76], [-0.46, 6.65, 37.89], [-2.45, 8.56, 37.58], [-2.22, 3.67, 37.58], [-0.2, 4.41, 36.37], [2.03, 7.56, 36.37], [-3.55, 4.4, 36.37], [-1.32, 7.56, 36.37], [-2.65, 6.13, 36.36], [0.02, 8.98, 36.37], [-0.3, 6.5, 34.98], [-4.75, 5.15, 35.02], [-2.42, 3.82, 34.79], [-2.23, 8.4, 34.86], [-0.23, 9.3, 33.8], [-2.49, 5.99, 33.88], [0.91, 6.0, 33.59], [-1.37, 2.79, 33.57], [1.53, 7.77, 33.45], [-4.49, 7.47, 33.67], [-4.54, 5.09, 31.98], [0.01, 6.26, 30.55], [-2.32, 8.51, 31.97], [-2.21, 3.65, 31.72], [-4.78, 7.7, 31.3], [-2.35, 10.8, 31.04], [-3.13, 5.03, 30.66], [-1.26, 7.3, 31.26], [-2.46, 5.9, 29.08], [0.04, 8.6, 29.25], [-6.14, 5.9, 29.16], [-4.23, 8.44, 29.13]], "relaxed_positions_A": [[-2.23, 9.51, 7.68], [-4.47, 7.82, 7.87], [-2.23, 6.38, 7.62], [-4.46, 6.31, 9.93], [-2.23, 11.02, 9.92], [-4.47, 9.48, 9.91], [-2.23, 9.47, 12.16], [-4.46, 7.89, 12.16], [-2.23, 6.31, 12.16], [-4.46, 6.31, 14.39], [-6.69, 4.73, 14.39], [-4.46, 9.47, 14.39], [-2.23, 9.47, 16.62], [-4.46, 7.89, 16.62], [-2.23, 6.31, 16.62], [-4.46, 6.31, 18.85], [-6.69, 4.73, 18.85], [-4.46, 9.47, 18.85], [-2.23, 9.47, 21.08], [-4.46, 7.89, 21.08], [-2.23, 6.31, 21.08], [-4.47, 6.34, 23.34], [-6.69, 4.76, 23.29], [-4.47, 9.49, 23.29], [-2.22, 9.47, 25.48], [-4.45, 7.99, 25.56], [-2.2, 6.3, 25.55], [-4.39, 6.6, 28.0], [-6.66, 4.81, 27.71], [-4.41, 9.79, 27.63], [2.23, 3.2, 7.68], [-0.0, 1.51, 7.87], [-6.69, 6.38, 7.62], [-4.46, 12.62, 9.93], [2.23, 4.71, 9.92], [-0.0, 3.17, 9.91], [2.23, 3.16, 12.16], [0.0, 1.58, 12.16], [-6.69, 6.31, 12.16], [0.0, 0.0, 14.39], [2.23, 4.73, 14.39], [0.0, 3.16, 14.39], [-6.69, 9.47, 16.62], [0.0, 1.58, 16.62], [-6.69, 6.31, 16.62], [0.0, 0.0, 18.85], [2.23, 4.73, 18.85], [0.0, 3.16, 18.85], [2.23, 3.16, 21.08], [0.0, 1.58, 21.08], [-6.69, 6.31, 21.08], [0.0, 0.02, 23.35], [2.24, 4.75, 23.31], [0.01, 3.17, 23.3], [-6.7, 9.44, 25.54], [-0.01, 1.6, 25.66], [-6.7, 6.33, 25.6], [-0.25, 0.21, 28.29], [2.17, 4.7, 27.81], [-0.03, 3.38, 27.67], [-2.23, 3.2, 7.68], [-0.0, 7.82, 7.87], [2.23, 6.38, 7.62], [0.0, 6.31, 9.93], [-2.23, 4.71, 9.92], [-4.47, 3.17, 9.91], [-2.23, 3.16, 12.16], [0.0, 7.89, 12.16], [2.23, 6.31, 12.16], [0.0, 6.31, 14.39], [-2.23, 4.73, 14.39], [-4.46, 3.16, 14.39], [-2.23, 3.16, 16.62], [0.0, 7.89, 16.62], [2.23, 6.31, 16.62], [0.0, 6.31, 18.85], [-2.23, 4.73, 18.85], [-4.46, 3.16, 18.85], [-2.23, 3.16, 21.08], [0.0, 7.89, 21.08], [2.23, 6.31, 21.08], [0.0, 6.33, 23.33], [-2.23, 4.75, 23.3], [-4.46, 3.17, 23.29], [-2.23, 3.09, 25.48], [-0.01, 7.91, 25.63], [2.2, 6.27, 25.57], [-0.16, 6.66, 28.36], [-2.23, 4.66, 27.68], [-4.45, 3.4, 27.61], [-0.56, 2.09, 42.76], [1.74, 5.34, 42.71], [-4.59, 7.37, 41.73], [-2.42, 10.57, 41.66], [0.77, 1.21, 41.78], [3.04, 4.37, 41.77], [1.86, 2.82, 41.66], [-4.48, 12.05, 41.71], [-4.73, 9.66, 40.68], [-0.35, 1.81, 40.23], [-6.86, 6.83, 40.55], [2.15, 5.19, 40.12], [-4.71, 12.21, 39.03], [-6.93, 9.01, 39.1], [-3.62, 9.08, 39.03], [-5.83, 5.91, 39.01], [-2.7, 10.81, 39.01], [-0.06, 4.2, 39.07], [-0.25, 1.77, 37.74], [-4.95, 9.77, 37.86], [1.99, 5.37, 37.56], [-6.71, 6.79, 37.56], [-4.69, 7.52, 36.34], [-2.46, 10.68, 36.35], [-8.04, 7.52, 36.35], [-5.8, 10.68, 36.34], [1.79, 2.94, 36.34], [-4.47, 12.1, 36.35], [-4.7, 9.72, 35.07], [-0.4, 1.89, 35.08], [-6.88, 6.96, 34.82], [2.26, 5.23, 34.91], [-4.62, 12.29, 33.68], [-6.81, 9.19, 33.8], [-3.5, 9.12, 33.62], [-5.79, 5.96, 33.6], [-2.54, 10.76, 33.67], [-0.0, 4.25, 33.56], [-0.32, 1.76, 32.34], [-4.59, 9.93, 32.2], [2.1, 5.4, 32.19], [-6.92, 6.63, 32.06], [0.12, 4.04, 31.16], [2.1, 7.55, 30.95], [-7.94, 7.51, 30.74], [-5.71, 10.63, 30.68], [-6.76, 9.07, 31.03], [-4.5, 12.11, 30.36], [-0.21, 2.13, 29.41], [2.09, 6.48, 28.66], [-5.02, 5.25, 42.76], [-2.72, 8.49, 42.71], [-0.13, 4.22, 41.73], [2.04, 7.41, 41.66], [-3.69, 4.36, 41.78], [-1.42, 7.53, 41.77], [-2.6, 5.98, 41.66], [-0.02, 8.89, 41.71], [-0.26, 6.51, 40.68], [-4.81, 4.97, 40.23], [-2.4, 3.67, 40.55], [-2.31, 8.35, 40.12], [-0.25, 9.05, 39.03], [-2.47, 5.86, 39.1], [0.85, 5.93, 39.03], [-1.36, 2.75, 39.01], [1.77, 7.65, 39.01], [-4.52, 7.35, 39.07], [-4.71, 4.92, 37.74], [-0.48, 6.62, 37.86], [-2.48, 8.53, 37.56], [-2.24, 3.63, 37.56], [-0.22, 4.37, 36.34], [2.01, 7.52, 36.35], [-3.57, 4.37, 36.35], [-1.34, 7.52, 36.34], [-2.68, 6.1, 36.34], [-0.0, 8.95, 36.35], [-0.32, 6.49, 34.94], [-4.78, 5.11, 35.07], [-2.45, 3.79, 34.76], [-2.27, 8.37, 34.89], [-0.25, 9.27, 33.77], [-2.53, 5.96, 33.85], [0.88, 5.98, 33.56], [-1.39, 2.78, 33.56], [1.59, 7.74, 33.45], [-4.52, 7.47, 33.63], [-4.7, 5.08, 32.26], [0.04, 6.24, 30.47], [-2.27, 8.45, 32.03], [-2.27, 3.62, 31.54], [-4.81, 7.58, 31.24], [-2.41, 10.74, 31.02], [-2.66, 4.9, 30.3], [-1.22, 7.26, 31.23], [-2.46, 6.16, 28.96], [-0.07, 8.64, 29.29], [-6.0, 5.91, 29.27], [-4.23, 8.49, 29.15]], "largest_force_eV_per_A": 0.047}, "notes_on_the_results": {"warnings": ["The Fermi level has reached r²SCAN's own valence band, whose carriers hold it back, so the barriers are less sure. The edges are read just behind the relaxed atoms.", "The joined cell has rearranged, moving an atom of O in LaCuO₃ by 2.1 Å, and another search could end elsewhere.", "The crystals have begun to react or mix, and the values include that. These atoms have lost at least half of their shortest bonds to their own crystal, and are bonded to the other: 3 O of LaCuO₃ (from Cu to Ni), 1 O of LaCuO₃ (from Cu to Y), 1 Cu of LaCuO₃ (from O to Ni), 1 Cu of LaCuO₃ (from O to Y) and 2 O of LaCuO₃ (from Cu to Sb)."]}, "run_times": ["structure search with the learned potential PET-MAD and D3 (190 atoms): 534 s on 16 vCPUs (AMD EPYC).", "r²SCAN+rVV10 potentials and edges of a bulk crystal in our DFT code (3 atoms): 7 s on 16 vCPUs (Intel Xeon).", "HSE06 band edges of a bulk crystal in our DFT code (3 atoms): 7 s on 16 vCPUs (AMD EPYC).", "r²SCAN+rVV10 relaxation of a slab in our DFT code, 5 runs (90 to 190 atoms): 96 to 1,762 s each on 16 vCPUs (AMD EPYC, Intel Xeon).", "r²SCAN+rVV10 single point of a slab in our DFT code, 2 runs (190 atoms): 340 to 379 s each on 60 vCPUs (Intel Xeon).", "r²SCAN+rVV10 single point of a slab in our DFT code, 3 runs (90 to 100 atoms): 83 to 184 s each on 16 vCPUs (AMD EPYC, Intel Xeon)."]}